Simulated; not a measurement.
{"formula": "TeS2", "space_group": "C2", "property": "phonon spectrum", "method": {"name": "harmonic phonons by finite displacements in r²SCAN+rVV10", "program": "The DFT code for the forces and phonopy 4.13 for the dynamical matrices, with our own scripts for the force constants, their interpolation and the sums", "known_error": "In our tests of r²SCAN on insulators without moments, the highest optical frequency at Γ, without any longitudinal shift, was typically 1.3% from the measured one (91 crystals) and the entropy at 298 K 1.2% (62), with nine in ten within about 6 and 4%, but one soft polar mode was 30% too low. Those tests had phonopy's usual interpolation, and not this one, which hasn't been tested against measurement. It's least sure for the softest sound waves, which it can make too stiff or too soft, and so for the displacements, above all in layers, chains or molecules."}, "notes": ["The force constants are from frozen waves at 14 distinct wavevectors, on a superlattice that is at least 12 Å across.", "The LO–TO splitting is from Born charges and ε∞ found by perturbation theory with r²SCAN.", "The optical frequencies at Γ are without the shift of the longitudinal modes.", "The sums over the modes are given whether or not the crystal survives to each temperature, and leave out anharmonicity and thermal expansion.", "An instability between the calculated wavevectors could be missed, as could a weak one to a uniform strain.", "The Debye temperature is that of a Debye spectrum with the same mean frequency, and can lie far from the usual one, which rests on the sound waves.", "Wavevectors q are in the reciprocal axes of the conventional cell.", "The values leave out spin–orbit coupling.", "The remaining notes are on the crystal's structure and ground state.", "The gap in r²SCAN+rVV10 is typically 20 to 30% too narrow, by our tests."], "caution": "Some of these results are doubtful; see the notes after them.", "structure": {"cell": {"a": 7.885, "b": 4.171, "c": 4.919, "beta": 89.94}, "sites": [["Te", "2a", 0, 0, 0], ["S", "4c", 0.097, 0.6262, 0.6438]], "relaxed_in": "r²SCAN+rVV10", "starting_structure": "a guess, made by putting other elements into another crystal's structure, and relaxing or resizing it with learned potentials"}, "values": {"has_imaginary_modes": false, "highest_frequency_cm-1": 421, "optical_frequencies_at_gamma_cm-1": [130, 164, 201, 264, 315, 413], "highest_longitudinal_frequency_at_gamma_cm-1": 414, "frequencies_at_zone_boundary_cm-1": {"q = (1/2, 1/2, 1/2)": [40, 67, 82, 115, 140, 184, 259, 300, 409], "q = (1, 0, 0)": [43, 48, 58, 114, 173, 190, 270, 314, 411], "q = (1, 0, 1/2)": [46, 49, 84, 109, 171, 182, 273, 287, 414], "q = (1/2, 1/2, 0)": [49, 53, 76, 82, 168, 188, 244, 320, 420], "q = (0, 0, 1/2)": [56, 59, 93, 111, 166, 190, 280, 281, 417]}, "dispersion_cm-1": {"(ζ, 0, 0)": {"ζ = 0": [0, 0, 0, 130, 164, 203, 264, 315, 413], "ζ = 1/4*": [16, 19, 23, 128, 165, 202, 265, 315, 413], "ζ = 1/2": [29, 34, 41, 123, 168, 197, 267, 315, 412], "ζ = 3/4*": [39, 44, 54, 117, 171, 192, 269, 315, 411], "ζ = 1": [43, 48, 58, 114, 173, 190, 270, 314, 411]}, "(0, ζ, 0)": {"ζ = 0": [0, 0, 0, 130, 194, 201, 264, 316, 414], "ζ = 1/4*": [26, 50, 58, 106, 190, 191, 254, 317, 417], "ζ = 1/2": [43, 46, 79, 82, 172, 186, 244, 321, 421], "ζ = 3/4*": [46, 59, 60, 100, 179, 181, 259, 318, 415], "ζ = 1": [43, 48, 58, 114, 173, 190, 270, 314, 411]}, "(0, 0, ζ)": {"ζ = 0": [0, 0, 0, 137, 164, 203, 269, 315, 413], "ζ = 1/8*": [17, 25, 41, 133, 162, 202, 269, 312, 414], "ζ = 1/4*": [35, 44, 73, 124, 160, 199, 270, 303, 415], "ζ = 3/8*": [51, 53, 91, 114, 163, 193, 273, 292, 417], "ζ = 1/2": [56, 59, 93, 111, 166, 190, 280, 281, 417]}}, "density_of_states": {"bin_width_cm-1": 25, "percent_of_modes": [1, 12, 15, 8, 9, 3, 8, 12, 0, 1, 10, 3, 8, 0, 0, 0, 11]}, "mean_frequency_cm-1": 179, "mean_frequency_by_element_cm-1": {"Te": 94, "S": 222}, "debye_temperature_of_the_mean_frequency_K": 344, "widest_gap_cm-1": 88, "branch_groups": [{"branches": 6, "range_cm-1": [0, 205], "kinetic_energy_percent": {"S": 54, "Te": 46}}, {"branches": 2, "range_cm-1": [243, 321], "kinetic_energy_percent": {"S": 87, "Te": 13}}, {"branches": 1, "range_cm-1": [409, 421], "kinetic_energy_percent": {"S": 99}}], "zero_point_energy_meV_per_atom": 33.4, "vibrational_free_energy_meV_per_atom": {"50 K": 32, "100 K": 27, "200 K": 5, "298 K": -28, "600 K": -170, "1000 K": -417}, "vibrational_entropy_J_per_K_mol_atoms": {"50 K": 6.2, "100 K": 14.6, "200 K": 27.3, "298 K": 36.2, "600 K": 52.8, "1000 K": 65.4}, "isochoric_heat_capacity_J_per_K_mol_atoms": {"50 K": 9.0, "100 K": 15.3, "200 K": 21.0, "298 K": 22.9, "600 K": 24.4, "1000 K": 24.7}, "isochoric_specific_heat_at_298_K_J_per_g_K": 0.359, "mean_on_site_force_constant_N_per_m": {"Te": 103, "S": 119}, "rms_displacement_along_one_axis_at_298_K_Å": {"Te": 0.135, "S": 0.143}, "rms_displacement_along_one_axis_at_0_K_Å": {"Te": 0.045, "S": 0.061}, "rms_displacement_by_axis_at_298_K_Å": {"Te": {"a": 0.159, "b": 0.131, "c": 0.109}, "S": {"a": 0.163, "b": 0.151, "c": 0.111}}}, "ground_state": {"method": "r²SCAN+rVV10", "program": "dft", "energy_above_hull_meV_per_atom": 52, "magnetic_order": "none"}, "notes_on_the_results": {"notes": ["For the interpolation, each force constant, apart from the dipoles' part, which is summed by Ewald's method, is shared among its pair's periodic images, with weights that fall as the seventh power of their distance, and the shares are then adjusted to meet Born and Huang's conditions of rotational invariance and zero stress. That leaves the modes at the superlattice's own wavevectors as they were calculated.", "The zone's boundary is listed only where a wave doubles the cell. The softest mode there has 60% of its kinetic energy on Te and 40% on S. S moves furthest.", "The displacements are rough, since they rest on long waves that slide layers, chains or molecules past one another.", "The dispersion's lines are in the reciprocal axes of the conventional cell, and run from Γ up to the wave that doubles the primitive cell. A point with * is interpolated, which is least sure for the lowest branches, and can make a real mode imaginary, or an imaginary one real. At ζ = 0 the longitudinal modes have their shift for that direction."]}, "run_times": {"this_property": ["r²SCAN+rVV10 single point, 47 runs: from 10 s (3 atoms, 384 k-points) to 25 s (6 atoms, 192 k-points) on 4 vCPUs (AMD EPYC), summing to 14 min.", "r²SCAN+rVV10 single point, 56 runs (12 atoms, 96 k-points): 10 to 32 s each on 16 vCPUs, summing to 12 min.", "r²SCAN DFPT permittivity and Born charges with their ground state (3 atoms, 200 k-points, 900-point k-mesh for the density and further k-points of its own for the field's response): 61 s on 4 vCPUs (AMD EPYC).", "phonopy, phonon spectrum and thermal properties from given force constants (3 atoms): 4 s on 4 vCPUs (AMD EPYC).", "phonopy, phonon spectrum and thermal properties from given force constants (3 atoms): 3 s on 1 vCPU (Intel Xeon).", "phonopy, phonon density of states from given force constants (3 atoms): 1 s on 1 vCPU (Intel Xeon).", "phonopy, phonon dispersion from given force constants (3 atoms): 1 s on 1 vCPU (Intel Xeon).", "Together these used 4.3 vCPU-hours."]}}